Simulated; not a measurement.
{"formula": "CaSb2O4", "space_group": "C2/m", "property": "Bader charges", "method": {"name": "r²SCAN+rVV10, with Bader's analysis of the density", "program": "our DFT code", "known_error": "In our tests on over 100 crystals, our DFT code's and VASP's mean charges of an element differed by 0.01 e in the median, and by about 0.3 e at most, in perchlorates, where our DFT code's match a calculation with all the electrons."}, "notes": ["A Bader charge is not an oxidation state: in a salt it's usually smaller, and in an alloy it also counts how the atoms share the space.", "Our own script averages the atoms' charges, and gives any maximum of the density on a bond between two like atoms of a non-metal or metalloid to those atoms.", "The values leave out spin–orbit coupling.", "The remaining notes are on the crystal's structure and ground state.", "The gap in r²SCAN+rVV10 is typically 20 to 30% too narrow, by our tests."], "caution": "The crystal's structure or ground state is in some doubt; see the notes after the results.", "structure": {"cell": {"a": 18.975, "b": 4.083, "c": 5.958, "beta": 96.84}, "sites": [["Ca", "4i", 0.2413, 0, 0.2537], ["Sb", "4i", 0.0986, 0, 0.8411], ["Sb", "4i", 0.4127, 0, 0.708], ["O", "4i", 0.1007, 0, 0.1866], ["O", "4i", 0.2, 0, 0.8623], ["O", "4i", 0.3137, 0, 0.5929], ["O", "4i", 0.4046, 0, 0.0474]], "relaxed_in": "r²SCAN+rVV10", "starting_structure": "a guess, made by putting other elements into another crystal's structure, and relaxing or resizing it with learned potentials"}, "values": {"mean_charges_e": {"Ca": 1.63, "Sb": 1.88, "O": -1.35}, "mean_basin_volumes_Å3": {"Ca": 12.1, "Sb": 21.6, "O": 14.8}}, "ground_state": {"method": "r²SCAN+rVV10", "program": "our DFT code", "energy_above_hull_meV_per_atom": 16, "magnetic_order": "none"}, "notes_on_the_results": {"notes": ["The remaining notes are on the crystal's structure and ground state.", "Learned potentials relaxed some other structures of this formula and put them higher, and DFT didn't calculate them, so one may still be lower."]}, "run_times": {"this_property": ["Our DFT code, r²SCAN+rVV10 single point with Bader charges (14 atoms, 200 k-points): 12 s on 16 vCPUs (AMD EPYC)."]}}